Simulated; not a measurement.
{"series": "Paramagnetic pairs with Si on a site of Y in bixbyite Y₂O₃, at the charge -1", "what_changes": "its partner (a small v is a vacancy)", "about": "These values are gathered from the members' own records, and the series may have further members that aren't given here. A pair of members is compared in the methods that have both. The methods disagree on it if two put it in opposite orders, each by more than any stated margin, and it's otherwise too close to tell if one is within that margin. Signs are counted likewise. A percentage is null where the mean size is within the margin. Agreement between methods doesn't show that they're right.", "quantities": [{"quantity": "the principal hyperfine coupling of ¹⁷O, for the shell and along the axis where it's largest in HSE06, in MHz", "methods_and_checks": ["These are calculated by DFT in VASP, in HSE06, a dielectric-dependent PBE0, r²SCAN and PBEsol, all at HSE06's static structure, with no spin–orbit coupling. Even in the hybrids, a small isotropic part can be off by tens of per cent or more for that reason, as each record's tests on radicals show. Each cell has one k-point. For the same spin density a coupling goes as 1/S. Against measured couplings, HSE06's median error in size was 7% for nuclei other than transition-metal guests' own, which passed our check, and 39% for those, which missed it: d³ and d⁵ ions were too small, and the d⁷ and d⁸ ions of Co, Ni and Cu too large."], "members": [{"member": "Ca_Y, S = 1/2", "note": "on site 2 of Y's 2 kinds (6 O at a mean 2.28 Å in the crystal) and site 2 of Y's 2 kinds (6 O at a mean 2.28 Å in the crystal); never the lowest charge", "HSE06": -37.2, "DD-PBE0": -37.8, "r²SCAN": -38.6, "PBEsol": -35.7}, {"member": "F_O, S = 1/2", "note": "on site 2 of Y's 2 kinds (6 O at a mean 2.28 Å in the crystal)", "HSE06": -26.6, "DD-PBE0": -27.1, "r²SCAN": -33.4, "PBEsol": -20.9}, {"member": "Ge_Y, S = 1/2", "note": "on site 1 of Y's 2 kinds (6 O at a mean 2.28 Å in the crystal) and site 2 of Y's 2 kinds (6 O at a mean 2.28 Å in the crystal); never the lowest charge", "HSE06": -40.1, "DD-PBE0": -40.7, "r²SCAN": -41.7, "PBEsol": -37.9}, {"member": "Hf_Y, S = 1/2", "note": "on site 1 of Y's 2 kinds (6 O at a mean 2.28 Å in the crystal) and site 2 of Y's 2 kinds (6 O at a mean 2.28 Å in the crystal)", "HSE06": -30.6, "DD-PBE0": -31.1, "r²SCAN": -38.1, "PBEsol": -24.9}, {"member": "N_O, S = 1/2", "note": "on site 2 of Y's 2 kinds (6 O at a mean 2.28 Å in the crystal); never the lowest charge", "HSE06": -37.6, "DD-PBE0": -38.1, "r²SCAN": -39.1, "PBEsol": -35.4}, {"member": "Zr_Y, S = 1/2", "note": "on site 1 of Y's 2 kinds (6 O at a mean 2.28 Å in the crystal) and site 2 of Y's 2 kinds (6 O at a mean 2.28 Å in the crystal); a small coupling of Zr is rough", "HSE06": -30.5, "DD-PBE0": -30.9, "r²SCAN": -37.9, "PBEsol": -24.7}, {"member": "v_Y, S = 1/2", "note": "on site 1 of Y's 2 kinds (6 O at a mean 2.28 Å in the crystal) and site 2 of Y's 2 kinds (6 O at a mean 2.28 Å in the crystal); never the lowest charge", "HSE06": -295.0, "DD-PBE0": -298.0, "r²SCAN": -337.0, "PBEsol": -235.0}], "agreement": {"margin": 1.0, "all methods": {"on_each_member's_sign": {"agree": 7, "disagree": 0}, "on_each_pair's_order": {"agree": 16, "disagree": 0, "too_close_to_tell": 5}}, "DD-PBE0 against HSE06": {"on_each_member's_sign": {"agree": 7, "disagree": 0}, "on_each_pair's_order": {"agree": 19, "disagree": 0, "too_close_to_tell": 2}, "mean_difference": -0.871, "mean_absolute_difference_as_percent_of_the_mean_size": 1.2, "mean_absolute_difference_in_changes_between_members_as_percent_of_their_mean_size": 1.0}, "r²SCAN against HSE06": {"on_each_member's_sign": {"agree": 7, "disagree": 0}, "on_each_pair's_order": {"agree": 16, "disagree": 0, "too_close_to_tell": 5}, "mean_difference": -9.74, "mean_absolute_difference_as_percent_of_the_mean_size": 13.7, "mean_absolute_difference_in_changes_between_members_as_percent_of_their_mean_size": 16.8}, "PBEsol against HSE06": {"on_each_member's_sign": {"agree": 7, "disagree": 0}, "on_each_pair's_order": {"agree": 19, "disagree": 0, "too_close_to_tell": 2}, "mean_difference": 11.9, "mean_absolute_difference_as_percent_of_the_mean_size": 16.7, "mean_absolute_difference_in_changes_between_members_as_percent_of_their_mean_size": 22.4}}}, {"quantity": "the principal hyperfine coupling of ⁸⁹Y, for the shell and along the axis where it's largest in HSE06, in MHz", "methods_and_checks": ["These are calculated by DFT in VASP, in HSE06, a dielectric-dependent PBE0, r²SCAN and PBEsol, all at HSE06's static structure, with no spin–orbit coupling. Even in the hybrids, a small isotropic part can be off by tens of per cent or more for that reason, as each record's tests on radicals show. Each cell has one k-point. For the same spin density a coupling goes as 1/S. Against measured couplings, HSE06's median error in size was 7% for nuclei other than transition-metal guests' own, which passed our check, and 39% for those, which missed it: d³ and d⁵ ions were too small, and the d⁷ and d⁸ ions of Co, Ni and Cu too large."], "members": [{"member": "Ca_Y, S = 1/2", "note": "on site 2 of Y's 2 kinds (6 O at a mean 2.28 Å in the crystal) and site 2 of Y's 2 kinds (6 O at a mean 2.28 Å in the crystal); never the lowest charge", "HSE06": -85.9, "DD-PBE0": -86.3, "r²SCAN": -87.9, "PBEsol": -86.1}, {"member": "F_O, S = 1/2", "note": "on site 2 of Y's 2 kinds (6 O at a mean 2.28 Å in the crystal)", "HSE06": -8.6, "DD-PBE0": -8.78, "r²SCAN": -7.43, "PBEsol": -9.37}, {"member": "Ge_Y, S = 1/2", "note": "on site 1 of Y's 2 kinds (6 O at a mean 2.28 Å in the crystal) and site 2 of Y's 2 kinds (6 O at a mean 2.28 Å in the crystal); never the lowest charge", "HSE06": -91.4, "DD-PBE0": -91.9, "r²SCAN": -94.0, "PBEsol": -91.2}, {"member": "Hf_Y, S = 1/2", "note": "on site 1 of Y's 2 kinds (6 O at a mean 2.28 Å in the crystal) and site 2 of Y's 2 kinds (6 O at a mean 2.28 Å in the crystal)", "HSE06": -10.5, "DD-PBE0": -10.6, "r²SCAN": -9.3, "PBEsol": -10.8}, {"member": "N_O, S = 1/2", "note": "on site 2 of Y's 2 kinds (6 O at a mean 2.28 Å in the crystal); never the lowest charge", "HSE06": -86.4, "DD-PBE0": -86.9, "r²SCAN": -88.7, "PBEsol": -86.5}, {"member": "Zr_Y, S = 1/2", "note": "on site 1 of Y's 2 kinds (6 O at a mean 2.28 Å in the crystal) and site 2 of Y's 2 kinds (6 O at a mean 2.28 Å in the crystal); a small coupling of Zr is rough", "HSE06": -10.5, "DD-PBE0": -10.7, "r²SCAN": -9.3, "PBEsol": -10.8}, {"member": "v_Y, S = 1/2", "note": "on site 1 of Y's 2 kinds (6 O at a mean 2.28 Å in the crystal) and site 2 of Y's 2 kinds (6 O at a mean 2.28 Å in the crystal); never the lowest charge", "HSE06": 9.23, "DD-PBE0": 9.31, "r²SCAN": 9.37, "PBEsol": 7.77}], "agreement": {"margin": 1.0, "all methods": {"on_each_member's_sign": {"agree": 7, "disagree": 0}, "on_each_pair's_order": {"agree": 19, "disagree": 0, "too_close_to_tell": 2}}, "DD-PBE0 against HSE06": {"on_each_member's_sign": {"agree": 7, "disagree": 0}, "on_each_pair's_order": {"agree": 19, "disagree": 0, "too_close_to_tell": 2}, "mean_difference": -0.257, "mean_absolute_difference_as_percent_of_the_mean_size": 0.6, "mean_absolute_difference_in_changes_between_members_as_percent_of_their_mean_size": 0.5}, "r²SCAN against HSE06": {"on_each_member's_sign": {"agree": 7, "disagree": 0}, "on_each_pair's_order": {"agree": 19, "disagree": 0, "too_close_to_tell": 2}, "mean_difference": -0.456, "mean_absolute_difference_as_percent_of_the_mean_size": 3.5, "mean_absolute_difference_in_changes_between_members_as_percent_of_their_mean_size": 4.0}, "PBEsol against HSE06": {"on_each_member's_sign": {"agree": 7, "disagree": 0}, "on_each_pair's_order": {"agree": 19, "disagree": 0, "too_close_to_tell": 2}, "mean_difference": -0.419, "mean_absolute_difference_as_percent_of_the_mean_size": 1.1, "mean_absolute_difference_in_changes_between_members_as_percent_of_their_mean_size": 1.2}}}]}